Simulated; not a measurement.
{"series": "Adsorption of aromatic rings on Co(0001), with a full layer of H in fcc hollows", "what_changes": "the ring", "about": "These values are gathered from the members' own records, and the series may have further members that aren't given here. A pair of members is compared in the methods that have both. The methods disagree on it if two put it in opposite orders, each by more than any stated margin, and it's otherwise too close to tell if one is within that margin. Signs are counted likewise. A percentage is null where the mean size is within the margin. Agreement between methods doesn't show that they're right.", "quantities": [{"quantity": "adsorption energy, in eV", "methods_and_checks": ["Plane-wave PAW DFT, with one adsorbate in a periodic slab's cell. A learned potential proposed the poses, r²SCAN+rVV10 relaxed the best, and the other functionals took its lowest structure, which they relaxed again on metals and left as it was elsewhere, so another form may be lower in them. Each value is for the lowest structure found in which the adsorbate stays whole, counted from the clean slab and the free adsorbate, and is negative for binding. A member that reacted in every start, or in effect in its lowest structure, is missing. Reactions weren't searched for and no barrier was calculated, so a member with no remark on a lower product may be only metastable too. Members can also differ in their cell, as each one's coverage shows, and unlike surfaces in their slab's thickness and in how fully they're ended."], "members": [{"member": "C6H6", "note": "1.2 per nm²; no bond to the surface; its class is unchecked against measurements", "r²SCAN+rVV10": -0.52, "rev-vdW-DF2": -0.45, "vdW-DF2": -0.43}, {"member": "pyrrole", "note": "1.2 per nm²; no bond to the surface; its class is unchecked against measurements", "r²SCAN+rVV10": -0.52, "rev-vdW-DF2": -0.45, "vdW-DF2": -0.42}, {"member": "thiophene", "note": "1.2 per nm²; no bond to the surface; the search also met a lower product of a reaction, at -0.87 eV in r²SCAN+rVV10; its class is unchecked against measurements", "r²SCAN+rVV10": -0.49, "rev-vdW-DF2": -0.43, "vdW-DF2": -0.4}, {"member": "triazole", "note": "1.2 per nm²; no bond to the surface; its class is unchecked against measurements", "r²SCAN+rVV10": -0.42, "rev-vdW-DF2": -0.36, "vdW-DF2": -0.35}, {"member": "benzotriazole", "note": "1.2 per nm²; no bond to the surface; its class is unchecked against measurements", "r²SCAN+rVV10": -0.75, "rev-vdW-DF2": -0.65, "vdW-DF2": -0.6}], "agreement": {"margin": 0.05, "rev-vdW-DF2 against r²SCAN+rVV10": {"on_each_member's_sign": {"agree": 5, "disagree": 0}, "on_each_pair's_order": {"agree": 7, "disagree": 0, "too_close_to_tell": 3}, "mean_difference": 0.072, "mean_absolute_difference_as_percent_of_the_mean_size": 13.3, "mean_absolute_difference_in_changes_between_members_as_percent_of_their_mean_size": 13.0}, "vdW-DF2 against r²SCAN+rVV10": {"on_each_member's_sign": {"agree": 5, "disagree": 0}, "on_each_pair's_order": {"agree": 6, "disagree": 0, "too_close_to_tell": 4}, "mean_difference": 0.1, "mean_absolute_difference_as_percent_of_the_mean_size": 18.5, "mean_absolute_difference_in_changes_between_members_as_percent_of_their_mean_size": 24.6}}}]}